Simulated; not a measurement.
{"property": "energy of a planar fault in a random alloy", "host": "Cu", "host_structure": "fcc", "alloy": "Cu(1−x)Ni(x) at x = 0.25", "fault": "midpoint of the slip by 1/6[1 1 -2] on (1 1 1)", "series": ["The midpoint of the slip by 1/6[1 1 -2] on (1 1 1) in fcc Cu(1−x)Ni(x)"], "definition": "The energy is the excess over the same cell before it slips, for each unit of area. The midpoint lies at or near the top of the slip's barrier. It's the mean over six planes, each slipped in turn, with no atoms changing places, and so with no segregation. The alloy is taken as random, in the host's structure, and needn't be stable so.", "method": "r²SCAN, with plane waves and PAW, in a leaning periodic cell of 72 atoms with no vacuum, and one fault in its 12 Å. The cell is a special quasirandom one of our own making, with as many guests in each plane, annealed so that their pairs, and the changes in those on slipping, are near a random alloy's. Its volume and atoms were relaxed. After each slip the atoms and the cell's height relaxed again, with each atomic plane's centre held sideways. The plane waves faded out smoothly about a cutoff of 480 eV, with Gaussian smearing of 0.2 eV, and energies are taken to zero width. It was relaxed on 3×3×2 k-points, and its energy is on 6×6×4. The DFT code's search for lower electronic states ran on each final structure, on the coarser mesh, and included magnetic ones. PBEsol and RPBE repeated every slip as single points on r²SCAN's structures, at 360 and 360 eV. The structures were scaled by 0.997 for PBEsol and 1.027 for RPBE, which brings the pure host to that functional's own volume. There is no spin–orbit coupling, and no vibration or temperature. r²SCAN took 3 such cells, from different seeds, and the energy is their mean. The other methods took the first alone, and add r²SCAN's change from that to the mean. The details below are the first's.", "known_errors": "The energy of slip hasn't been checked against measurements. Denser k-meshes moved three metallic alloys' energies by about 2 mJ/m² or less, which is up to a third of a small one. Six pure metals in this short cell were within 3 mJ/m² of their own records, which is 16% for Ag. Dilute cells from different seeds can be alike, and then understate the error. ", "doubts": ["Some of these results are doubtful; see the notes after them."], "fault_energy_mJ_per_m2": {"r2SCAN": 221, "PBEsol": 226, "RPBE": 184}, "agreement": "The methods agree on the sign. They span 42, or 20% of their mean size.", "by_cell_r2SCAN_mJ_per_m2": [220, 223, 220], "by_slip_mJ_per_m2": {"r2SCAN": [216, 218, 226, 219, 220, 219], "PBEsol": [221, 223, 231, 225, 226, 224], "RPBE": [179, 181, 188, 183, 184, 181]}, "standard_deviation_of_single_slips_r2SCAN_mJ_per_m2": 3.5, "at_the_fault_r2SCAN": {"on_the_coarser_mesh_mJ_per_m2": 216, "expansion_along_the_normal_ang": 0.05, "bonds_across_a_plane": {"Cu–Cu": {"count": 13.5, "mean_ang": 2.45}, "Cu–Ni": {"count": 9.2, "mean_ang": 2.453}, "Ni–Ni": {"count": 1.5, "mean_ang": 2.414}}}, "before_the_slip_r2SCAN": {"a_ang": 3.544, "a_over_the_host's": 0.991, "bonds_in_the_cell": {"Cu–Cu": {"count": 242.0, "mean_ang": 2.512}, "Cu–Ni": {"count": 164.0, "mean_ang": 2.501}, "Ni–Ni": {"count": 26.0, "mean_ang": 2.48}}, "mean_bader_charges_e": {"Ni": -0.06, "Cu": 0.02}, "cell_ang": [[7.517, -4.34, 0.0], [0.0, 8.68, 0.0], [0.0, 0.0, 12.275]], "atoms_ang": ["Ni 1.269 0.731 1.006", "Ni 2.493 2.890 1.026", "Cu 3.752 0.719 1.024", "Cu 4.998 2.885 1.029", "Cu 6.260 0.718 1.040", "Cu 0.012 7.231 1.028", "Cu 1.246 5.067 1.033", "Cu 2.517 -1.431 1.009", "Cu 3.758 5.071 1.018", "Ni 5.005 -1.449 1.022", "Cu 6.276 -3.611 1.024", "Cu 0.003 2.885 1.018", "Cu 2.514 1.438 3.051", "Cu 3.754 3.606 3.055", "Ni 5.017 1.436 3.073", "Cu 6.262 3.596 3.071", "Ni -0.007 5.784 3.102", "Cu 1.262 -0.733 3.062", "Cu 2.503 5.805 3.077", "Ni 3.782 -0.717 3.062", "Cu 5.005 -2.873 3.068", "Cu 6.265 -0.708 3.072", "Cu 0.007 1.436 3.064", "Cu 1.247 3.626 3.073", "Cu 0.008 -0.019 5.126", "Cu 1.240 2.184 5.124", "Cu 2.508 -0.014 5.104", "Cu 3.759 2.168 5.107", "Cu 5.011 -0.003 5.112", "Cu 6.274 2.151 5.117", "Ni 0.000 4.350 5.125", "Ni 1.248 6.498 5.111", "Cu 2.497 4.359 5.116", "Ni 3.738 -2.156 5.098", "Cu 5.004 4.354 5.109", "Cu 6.262 -2.160 5.122", "Cu 1.247 0.731 7.172", "Cu 2.494 2.882 7.172", "Cu 3.765 0.717 7.182", "Cu 5.031 2.881 7.158", "Ni 6.282 0.711 7.159", "Ni 0.000 7.217 7.148", "Cu 1.236 5.067 7.148", "Cu 2.497 -1.450 7.152", "Cu 3.759 5.066 7.154", "Cu 5.004 -1.440 7.164", "Cu 6.276 -3.612 7.163", "Ni -0.023 2.927 7.156", "Ni 2.518 1.415 9.229", "Cu 3.753 3.597 9.207", "Cu 5.014 1.424 9.205", "Cu 6.272 3.621 9.198", "Cu 0.000 5.786 9.196", "Cu 1.260 -0.724 9.205", "Cu 2.511 5.794 9.222", "Ni 3.757 -0.722 9.231", "Cu 5.002 -2.872 9.220", "Ni 6.253 -0.717 9.168", "Cu 0.005 1.469 9.202", "Cu 1.247 3.603 9.199", "Cu 0.024 -0.005 11.260", "Cu 1.271 2.157 11.258", "Ni 2.508 -0.020 11.230", "Cu 3.751 2.161 11.257", "Cu 5.002 -0.018 11.249", "Cu 6.276 2.173 11.256", "Cu -0.003 4.347 11.234", "Ni 1.270 6.517 11.255", "Cu 2.501 4.355 11.266", "Ni 3.744 -2.146 11.263", "Cu 5.006 4.352 11.251", "Cu 6.254 -2.158 11.248"]}, "notes_on_the_results": {"doubts": ["For 15 of the structures r²SCAN's search found a state with moments on most atoms of an element, of up to 0.3 μB, and up to 0.1 meV an atom lower. The host isn't a magnet, so that was taken as the functional's error, and the state without spin is given. Other structures kept more local moments, so their energies may be too low against these.", "r²SCAN gave atoms moments of up to 0.23 μB, though the host isn't a magnet. It tends to overstate metals' magnetism."]}, "run_times": ["r²SCAN relaxation of the perfect crystal, in the DFT code (1 atoms): 12 s on 8 vCPUs (AMD EPYC).", "r²SCAN relaxation and single point of the perfect alloy, in the DFT code, 3 runs (72 atoms): 1,123 to 1,201 s each on 16 vCPUs (AMD EPYC).", "r²SCAN relaxation and single point of the alloy, slipped on one plane, in the DFT code, 18 runs (72 atoms): 1,067 to 1,925 s each on 16 vCPUs (AMD EPYC).", "PBEsol search for the perfect crystal's volume, in the DFT code (1 atoms): 4 s on 8 vCPUs (AMD EPYC).", "PBEsol single points on r²SCAN's structures, in the DFT code, 7 runs (72 atoms): 249 to 369 s each on 16 vCPUs (AMD EPYC).", "RPBE search for the perfect crystal's volume, in the DFT code (1 atoms): 6 s on 8 vCPUs (AMD EPYC).", "RPBE single points on r²SCAN's structures, in the DFT code, 7 runs (72 atoms): 279 to 484 s each on 16 vCPUs (AMD EPYC)."]}